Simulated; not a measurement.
{"step": "cyclo[C(CH2)CHCHCHCH]* → cyclo[C(CH)CHCHCHCH]* + H*", "face": "Ir(111)", "method": "r²SCAN+rVV10 single points in two plane-wave PAW programs, our DFT code and VASP 6.6.1 (at 600 eV, mostly on its GW or hard potentials, with real-space projectors and from a rough start in RPBE), on a saddle and the minima on its two sides, as rev-vdW-DF2 made them from a learned potential's path. They share the slab of 96 atoms, the k-mesh and the smearing. Both values are without spin, so that they can be compared. rev-vdW-DF2 found no moment at the saddle, though r²SCAN may have a lower, magnetic state. The minima needn't be the lowest states of the reactants and products, and a star marks what is adsorbed. This tests the programs, and says nothing of the functional's own error.", "bonded": {"before": "C to 1 Ir (×5)", "top": "C to 2 Ir; H to 1 Ir; C to 1 Ir (×5)", "after": "C to 2 Ir; H to 1 Ir; C to 1 Ir (×5)"}, "top_above_the_minimum_before_it_eV": {"our DFT code": 1.105, "VASP": 1.101, "difference": "0.004 eV, 0.4% of their mean size"}, "top_above_the_minimum_after_it_eV": {"our DFT code": 0.404, "VASP": 0.405, "difference": "0.001 eV, 0.2% of their mean size"}, "run_times": ["r²SCAN+rVV10 single point on a slab in our DFT code, with a search for lower electronic states, 3 runs (108 atoms): 227 to 399 s each on 16 vCPUs (AMD EPYC)."]}